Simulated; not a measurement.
{"series": "Thermal ALD from [Cu(iPr-amd)]2 and Al(CH3)2Cl and then H2", "what_changes": "the film or its face", "about": "These values are gathered from the members' own records, and the series may have further members that aren't given here. A pair of members is compared in the methods that have both. The methods disagree on it if two put it in opposite orders, each by more than any stated margin, and it's otherwise too close to tell if one is within that margin. Signs are counted likewise. A percentage is null where the mean size is within the margin. Agreement between methods doesn't show that they're right.", "quantities": [{"quantity": "the lowest temperature at which the precursor by itself goes on depositing its metal, or a carbide, nitride, oxide or phosphide of it, in K", "methods_and_checks": ["Our own mean-field simulations of thermal ALD on one face of the film, every 25 °C from 50 to 650 °C, with rate constants from plane-wave DFT: rev-vdW-DF2's structures and vibrations, and each functional's single points. Doses are 10 Pa of the precursor for 2 s and 100 Pa of each co-reactant for 10 s. optB88-vdW is close kin to rev-vdW-DF2, and RPBE has no dispersion, which can give a molecule a false barrier to landing. The model has only the film's own surface and buries free carbon only where a quantity says so, so it can miss the decomposition that ends a real window. It assumes that by-products never return, so that an uphill cycle can run, that a dose of Si or B limits itself, and that just one layer of a compound film can react in a cycle, and mixes freely. It also assumes that H and a co-reactant's own species don't crowd the precursor's, though in DFT's layers they do. Many windows rest on that, so a note gives rev-vdW-DF2's value with shared crowding where it differs. Each cycle has its own list of steps, whose choice can change a carbon-bearing precursor's growth hundreds of times, and decide whether there is any. A full layer can jam, since a step's products need their whole size in it, which can give a false lack of growth. Growth can be very sensitive to those sizes: making one residue 7% smaller cut one cycle's a hundredfold, and giving fragments that differ only in H their own sizes, in place of one, moved some onsets by over 200 K, in several functionals alike. Growth counts as the film's where it's near its composition, the precursor doesn't go on depositing with its residues, and no one foreign solid stays favoured, with over one atom a nm² of its foreign elements on the face, through all the doses (in unlimited growth, the precursor's) of the last cycle, or of most of the last ones where they swing. One usually is after some dose, so a real film may be impure. Growth doesn't count as self-limited where a longer dose of the precursor, or of a co-reactant with Al or Zn, was found to raise the deposit steeply, to several layers. All four functionals put every checked deposition from a halide, a carbonyl or RuO4 too far uphill, by about half of its enthalpy's mean size, so a lack of growth, or etching, may be false even where they agree. This model missed our pass mark against published processes (70% of each outcome right, and temperatures within 50 K, better than guessing their median and 75% in order). So did an earlier version, whose cases guided its changes. It ran at its own doses, on flat faces, and is fitted to no case, but wasn't built blind to any. Growth counted, self-limited or not, at any temperature that the paper tried, unless one foreign solid stayed favoured. The figures are rev-vdW-DF2's. Its new cases are too few for a pass. Of 6 processes that grew the metal, it grew it in 3, but all of those are just old cases with one more dose. In 6 that grew an oxide or a nitride, it grew no metal, but nothing else either. For 7 precursors, its temperatures of decomposition were a mean 219 K from the published ones (42% of the absolute temperature; +162 K with its sign), or 120 K (23%; +40 K) if their carbon can become graphite, against 85 K for guessing their median. Many of the published ones are only upper bounds, and one is disputed. On the old cases, which are no test of the changes, it grew the metal in 19 of the 24 that did (RPBE in 4, and rev-vdW-DF2 in 2 if every adsorbate crowds every other), and wrongly in 3 of the 11 that didn't. It was off by 78 K (16%; +58 K) in 18 lowest reported temperatures of growth, against 47 K for guessing, and by 267 K (50%; +255 K) in 8 of decomposition, or 126 K (24%; +37 K) with graphite, against 86 K. Temperatures outside 50 to 650 °C count as those ends, and without graphite 9 of the 15 precursors didn't decompose below 650 °C. Most of the processes that grew the metal burn the ligands of Ru, Rh or Ir, and none confirms the model's growth from a chloride, or of a silicide or an aluminide. The model also missed our pass mark on published processes for Co, Cu, Ni, Pt, W and four nitrides, with no silicide or aluminide among them. They were listed beforehand, but the model was then changed after runs on closely related cycles, and a few weren't calculated. In rev-vdW-DF2 it grew the metal in 13 of 15 that did (7 if every adsorbate crowds every other, and 4 in RPBE), though two of those were only a Cu precursor's own decomposition. The count stayed at 13 until more of nitrogen's steps were added, which made it 14, but that came after these results had been seen, so the gain is no test. It grew the metal in just 2 of 12 more that had been set aside as poorer tests. It grew a conducting nitride in 2 of 10 that did, and only from 450 °C. Of 28 that gave an oxide, another nitride or nothing, it wrongly grew the conductor in 11 (4 with that crowding), and nothing in 14. With O₂ or O₃ as the only co-reactant, all 12 processes of Co, Cu, Ni and W really gave oxides, but it gave the metal in 7. It was off by a mean 122 K (23% of the absolute temperature; +89 K with its sign) in 11 lowest reported temperatures of growth, most of all on the nitrides, against 79 K for guessing their median. In 11 temperatures of decomposition, many only bounds and none on Cu or Ni, it was off by 264 K (51%; +264 K), or 135 K (26%; +84 K) with graphite, against 66 K. Those figures count as 650 °C the 2 that didn't grow below that, and the 7 that didn't decompose (1 with graphite)."], "members": [{"member": "η₂-CuAl(001)", "note": "Any metal from the precursor by itself grows at this compound face's rates, though it would soon cover the face, so such growth may be false. As the precursor lands, a ligand already lets go of much of its hold on the metal, so its binding includes that, and its first barriers aren't those of the whole molecule. Whether a search finds such a form is partly chance, and can make similar precursors' binding differ by over 2 eV. The precursor's carbon has no sink in the model's main runs, so any that stays shuts the face, and limits the growth by assumption. A lack of deposition by the precursor alone, or a window's upper end, is therefore no sign that it's stable. In the other limit, if its carbon can also become graphite with no barrier, which may be too easy, the precursor alone first goes on depositing at 525 °C in rev-vdW-DF2. Only bare C atoms and chains become graphite, so any other fragments can jam the face, and delay that by over 100 K. Near or below the simulated amounts of CH3*, DFT's layers rebuild the face or react, so their saturation is unsure, and a real face may go on reacting.", "rev-vdW-DF2": 823.0, "r²SCAN+rVV10": 823.0, "optB88-vdW": 848.0, "RPBE": 723.0}, {"member": "θ-CuAl₂(001)", "note": "No temperature can be given in rev-vdW-DF2, r²SCAN+rVV10, optB88-vdW and RPBE. As the precursor lands, a ligand already lets go of much of its hold on the metal, so its binding includes that, and its first barriers aren't those of the whole molecule. Whether a search finds such a form is partly chance, and can make similar precursors' binding differ by over 2 eV. The precursor's carbon has no sink in the model's main runs, so any that stays shuts the face, and limits the growth by assumption. A lack of deposition by the precursor alone, or a window's upper end, is therefore no sign that it's stable. In the other limit, if its carbon can also become graphite with no barrier, which may be too easy, the precursor alone still stops up to 650 °C in rev-vdW-DF2. Other residues, or fragments that don't reach bare C, can still shut the face, so that is no sign of stability either. Near or below the simulated amounts of N*, DFT's layers rebuild the face or react, so their saturation is unsure, and a real face may go on reacting."}, {"member": "θ-CuAl₂(101)", "note": "With shared crowding, 648 K. Any metal from the precursor by itself grows at this compound face's rates, though it would soon cover the face, so such growth may be false. As the precursor lands, a ligand already lets go of much of its hold on the metal, so its binding includes that, and its first barriers aren't those of the whole molecule. Whether a search finds such a form is partly chance, and can make similar precursors' binding differ by over 2 eV. The precursor's carbon has no sink in the model's main runs, so any that stays shuts the face, and limits the growth by assumption. A lack of deposition by the precursor alone, or a window's upper end, is therefore no sign that it's stable. In the other limit, if its carbon can also become graphite with no barrier, which may be too easy, the precursor alone first goes on depositing at 400 °C in rev-vdW-DF2. Only bare C atoms and chains become graphite, so any other fragments can jam the face, and delay that by over 100 K. Near or below the simulated amounts of Cu*, C* and N*, DFT's layers rebuild the face or react, so their saturation is unsure, and a real face may go on reacting.", "rev-vdW-DF2": 598.0, "r²SCAN+rVV10": 498.0, "optB88-vdW": 623.0, "RPBE": 523.0}], "agreement": {"margin": 25.0, "all methods but RPBE": {"on_each_member's_sign": {"agree": 2, "disagree": 0}, "on_each_pair's_order": {"agree": 1, "disagree": 0}}, "all methods": {"on_each_member's_sign": {"agree": 2, "disagree": 0}, "on_each_pair's_order": {"agree": 1, "disagree": 0}}, "r²SCAN+rVV10 against rev-vdW-DF2": {"on_each_member's_sign": {"agree": 2, "disagree": 0}, "on_each_pair's_order": {"agree": 1, "disagree": 0}, "mean_difference": -50.0, "mean_absolute_difference_as_percent_of_the_mean_size": 7.0, "mean_absolute_difference_in_changes_between_members_as_percent_of_their_mean_size": 44.4}, "optB88-vdW against rev-vdW-DF2": {"on_each_member's_sign": {"agree": 2, "disagree": 0}, "on_each_pair's_order": {"agree": 1, "disagree": 0}, "mean_difference": 25.0, "mean_absolute_difference_as_percent_of_the_mean_size": 3.5, "mean_absolute_difference_in_changes_between_members_as_percent_of_their_mean_size": 0.0}, "RPBE against rev-vdW-DF2": {"on_each_member's_sign": {"agree": 2, "disagree": 0}, "on_each_pair's_order": {"agree": 1, "disagree": 0}, "mean_difference": -87.5, "mean_absolute_difference_as_percent_of_the_mean_size": 12.3, "mean_absolute_difference_in_changes_between_members_as_percent_of_their_mean_size": 11.1}}}, {"quantity": "the lowest temperature at which one dose of the precursor by itself leaves a C atom a nm² in broken ligands, in K", "methods_and_checks": ["Our own mean-field simulations of thermal ALD on one face of the film, every 25 °C from 50 to 650 °C, with rate constants from plane-wave DFT: rev-vdW-DF2's structures and vibrations, and each functional's single points. Doses are 10 Pa of the precursor for 2 s and 100 Pa of each co-reactant for 10 s. optB88-vdW is close kin to rev-vdW-DF2, and RPBE has no dispersion, which can give a molecule a false barrier to landing. The model has only the film's own surface and buries free carbon only where a quantity says so, so it can miss the decomposition that ends a real window. It assumes that by-products never return, so that an uphill cycle can run, that a dose of Si or B limits itself, and that just one layer of a compound film can react in a cycle, and mixes freely. It also assumes that H and a co-reactant's own species don't crowd the precursor's, though in DFT's layers they do. Many windows rest on that, so a note gives rev-vdW-DF2's value with shared crowding where it differs. Each cycle has its own list of steps, whose choice can change a carbon-bearing precursor's growth hundreds of times, and decide whether there is any. A full layer can jam, since a step's products need their whole size in it, which can give a false lack of growth. Growth can be very sensitive to those sizes: making one residue 7% smaller cut one cycle's a hundredfold, and giving fragments that differ only in H their own sizes, in place of one, moved some onsets by over 200 K, in several functionals alike. Growth counts as the film's where it's near its composition, the precursor doesn't go on depositing with its residues, and no one foreign solid stays favoured, with over one atom a nm² of its foreign elements on the face, through all the doses (in unlimited growth, the precursor's) of the last cycle, or of most of the last ones where they swing. One usually is after some dose, so a real film may be impure. Growth doesn't count as self-limited where a longer dose of the precursor, or of a co-reactant with Al or Zn, was found to raise the deposit steeply, to several layers. All four functionals put every checked deposition from a halide, a carbonyl or RuO4 too far uphill, by about half of its enthalpy's mean size, so a lack of growth, or etching, may be false even where they agree. This model missed our pass mark against published processes (70% of each outcome right, and temperatures within 50 K, better than guessing their median and 75% in order). So did an earlier version, whose cases guided its changes. It ran at its own doses, on flat faces, and is fitted to no case, but wasn't built blind to any. Growth counted, self-limited or not, at any temperature that the paper tried, unless one foreign solid stayed favoured. The figures are rev-vdW-DF2's. Its new cases are too few for a pass. Of 6 processes that grew the metal, it grew it in 3, but all of those are just old cases with one more dose. In 6 that grew an oxide or a nitride, it grew no metal, but nothing else either. For 7 precursors, its temperatures of decomposition were a mean 219 K from the published ones (42% of the absolute temperature; +162 K with its sign), or 120 K (23%; +40 K) if their carbon can become graphite, against 85 K for guessing their median. Many of the published ones are only upper bounds, and one is disputed. On the old cases, which are no test of the changes, it grew the metal in 19 of the 24 that did (RPBE in 4, and rev-vdW-DF2 in 2 if every adsorbate crowds every other), and wrongly in 3 of the 11 that didn't. It was off by 78 K (16%; +58 K) in 18 lowest reported temperatures of growth, against 47 K for guessing, and by 267 K (50%; +255 K) in 8 of decomposition, or 126 K (24%; +37 K) with graphite, against 86 K. Temperatures outside 50 to 650 °C count as those ends, and without graphite 9 of the 15 precursors didn't decompose below 650 °C. Most of the processes that grew the metal burn the ligands of Ru, Rh or Ir, and none confirms the model's growth from a chloride, or of a silicide or an aluminide. The model also missed our pass mark on published processes for Co, Cu, Ni, Pt, W and four nitrides, with no silicide or aluminide among them. They were listed beforehand, but the model was then changed after runs on closely related cycles, and a few weren't calculated. In rev-vdW-DF2 it grew the metal in 13 of 15 that did (7 if every adsorbate crowds every other, and 4 in RPBE), though two of those were only a Cu precursor's own decomposition. The count stayed at 13 until more of nitrogen's steps were added, which made it 14, but that came after these results had been seen, so the gain is no test. It grew the metal in just 2 of 12 more that had been set aside as poorer tests. It grew a conducting nitride in 2 of 10 that did, and only from 450 °C. Of 28 that gave an oxide, another nitride or nothing, it wrongly grew the conductor in 11 (4 with that crowding), and nothing in 14. With O₂ or O₃ as the only co-reactant, all 12 processes of Co, Cu, Ni and W really gave oxides, but it gave the metal in 7. It was off by a mean 122 K (23% of the absolute temperature; +89 K with its sign) in 11 lowest reported temperatures of growth, most of all on the nitrides, against 79 K for guessing their median. In 11 temperatures of decomposition, many only bounds and none on Cu or Ni, it was off by 264 K (51%; +264 K), or 135 K (26%; +84 K) with graphite, against 66 K. Those figures count as 650 °C the 2 that didn't grow below that, and the 7 that didn't decompose (1 with graphite)."], "members": [{"member": "η₂-CuAl(001)", "note": "Any metal from the precursor by itself grows at this compound face's rates, though it would soon cover the face, so such growth may be false. As the precursor lands, a ligand already lets go of much of its hold on the metal, so its binding includes that, and its first barriers aren't those of the whole molecule. Whether a search finds such a form is partly chance, and can make similar precursors' binding differ by over 2 eV. The precursor's carbon has no sink in the model's main runs, so any that stays shuts the face, and limits the growth by assumption. A lack of deposition by the precursor alone, or a window's upper end, is therefore no sign that it's stable. In the other limit, if its carbon can also become graphite with no barrier, which may be too easy, the precursor alone first goes on depositing at 525 °C in rev-vdW-DF2. Only bare C atoms and chains become graphite, so any other fragments can jam the face, and delay that by over 100 K. Near or below the simulated amounts of CH3*, DFT's layers rebuild the face or react, so their saturation is unsure, and a real face may go on reacting.", "rev-vdW-DF2": 373.0, "r²SCAN+rVV10": 373.0, "optB88-vdW": 348.0, "RPBE": 498.0}, {"member": "θ-CuAl₂(001)", "note": "Perhaps lower in rev-vdW-DF2, r²SCAN+rVV10, optB88-vdW and RPBE. As the precursor lands, a ligand already lets go of much of its hold on the metal, so its binding includes that, and its first barriers aren't those of the whole molecule. Whether a search finds such a form is partly chance, and can make similar precursors' binding differ by over 2 eV. The precursor's carbon has no sink in the model's main runs, so any that stays shuts the face, and limits the growth by assumption. A lack of deposition by the precursor alone, or a window's upper end, is therefore no sign that it's stable. In the other limit, if its carbon can also become graphite with no barrier, which may be too easy, the precursor alone still stops up to 650 °C in rev-vdW-DF2. Other residues, or fragments that don't reach bare C, can still shut the face, so that is no sign of stability either. Near or below the simulated amounts of N*, DFT's layers rebuild the face or react, so their saturation is unsure, and a real face may go on reacting.", "rev-vdW-DF2": 323.0, "r²SCAN+rVV10": 323.0, "optB88-vdW": 323.0, "RPBE": 323.0}, {"member": "θ-CuAl₂(101)", "note": "With shared crowding, 498 K. Any metal from the precursor by itself grows at this compound face's rates, though it would soon cover the face, so such growth may be false. As the precursor lands, a ligand already lets go of much of its hold on the metal, so its binding includes that, and its first barriers aren't those of the whole molecule. Whether a search finds such a form is partly chance, and can make similar precursors' binding differ by over 2 eV. The precursor's carbon has no sink in the model's main runs, so any that stays shuts the face, and limits the growth by assumption. A lack of deposition by the precursor alone, or a window's upper end, is therefore no sign that it's stable. In the other limit, if its carbon can also become graphite with no barrier, which may be too easy, the precursor alone first goes on depositing at 400 °C in rev-vdW-DF2. Only bare C atoms and chains become graphite, so any other fragments can jam the face, and delay that by over 100 K. Near or below the simulated amounts of Cu*, C* and N*, DFT's layers rebuild the face or react, so their saturation is unsure, and a real face may go on reacting.", "rev-vdW-DF2": 398.0, "r²SCAN+rVV10": 423.0, "optB88-vdW": 398.0, "RPBE": 448.0}], "agreement": {"margin": 25.0, "all methods but RPBE": {"on_each_member's_sign": {"agree": 3, "disagree": 0}, "on_each_pair's_order": {"agree": 1, "disagree": 0, "too_close_to_tell": 2}}, "all methods": {"on_each_member's_sign": {"agree": 3, "disagree": 0}, "on_each_pair's_order": {"agree": 1, "disagree": 1, "too_close_to_tell": 1}}, "r²SCAN+rVV10 against rev-vdW-DF2": {"on_each_member's_sign": {"agree": 3, "disagree": 0}, "on_each_pair's_order": {"agree": 2, "disagree": 0, "too_close_to_tell": 1}, "mean_difference": 8.33, "mean_absolute_difference_as_percent_of_the_mean_size": 2.3, "mean_absolute_difference_in_changes_between_members_as_percent_of_their_mean_size": 33.3}, "optB88-vdW against rev-vdW-DF2": {"on_each_member's_sign": {"agree": 3, "disagree": 0}, "on_each_pair's_order": {"agree": 1, "disagree": 0, "too_close_to_tell": 2}, "mean_difference": -8.33, "mean_absolute_difference_as_percent_of_the_mean_size": 2.3, "mean_absolute_difference_in_changes_between_members_as_percent_of_their_mean_size": 33.3}, "RPBE against rev-vdW-DF2": {"on_each_member's_sign": {"agree": 3, "disagree": 0}, "on_each_pair's_order": {"agree": 2, "disagree": 0, "too_close_to_tell": 1}, "mean_difference": 58.3, "mean_absolute_difference_as_percent_of_the_mean_size": 16.0, "mean_absolute_difference_in_changes_between_members_as_percent_of_their_mean_size": 166.7}}}, {"quantity": "the lowest temperature at which the precursor by itself goes on depositing if its carbon can also become graphite with no barrier, in K", "methods_and_checks": ["Our own mean-field simulations of thermal ALD on one face of the film, every 25 °C from 50 to 650 °C, with rate constants from plane-wave DFT: rev-vdW-DF2's structures and vibrations, and each functional's single points. Doses are 10 Pa of the precursor for 2 s and 100 Pa of each co-reactant for 10 s. optB88-vdW is close kin to rev-vdW-DF2, and RPBE has no dispersion, which can give a molecule a false barrier to landing. The model has only the film's own surface and buries free carbon only where a quantity says so, so it can miss the decomposition that ends a real window. It assumes that by-products never return, so that an uphill cycle can run, that a dose of Si or B limits itself, and that just one layer of a compound film can react in a cycle, and mixes freely. It also assumes that H and a co-reactant's own species don't crowd the precursor's, though in DFT's layers they do. Many windows rest on that, so a note gives rev-vdW-DF2's value with shared crowding where it differs. Each cycle has its own list of steps, whose choice can change a carbon-bearing precursor's growth hundreds of times, and decide whether there is any. A full layer can jam, since a step's products need their whole size in it, which can give a false lack of growth. Growth can be very sensitive to those sizes: making one residue 7% smaller cut one cycle's a hundredfold, and giving fragments that differ only in H their own sizes, in place of one, moved some onsets by over 200 K, in several functionals alike. Growth counts as the film's where it's near its composition, the precursor doesn't go on depositing with its residues, and no one foreign solid stays favoured, with over one atom a nm² of its foreign elements on the face, through all the doses (in unlimited growth, the precursor's) of the last cycle, or of most of the last ones where they swing. One usually is after some dose, so a real film may be impure. Growth doesn't count as self-limited where a longer dose of the precursor, or of a co-reactant with Al or Zn, was found to raise the deposit steeply, to several layers. All four functionals put every checked deposition from a halide, a carbonyl or RuO4 too far uphill, by about half of its enthalpy's mean size, so a lack of growth, or etching, may be false even where they agree. This model missed our pass mark against published processes (70% of each outcome right, and temperatures within 50 K, better than guessing their median and 75% in order). So did an earlier version, whose cases guided its changes. It ran at its own doses, on flat faces, and is fitted to no case, but wasn't built blind to any. Growth counted, self-limited or not, at any temperature that the paper tried, unless one foreign solid stayed favoured. The figures are rev-vdW-DF2's. Its new cases are too few for a pass. Of 6 processes that grew the metal, it grew it in 3, but all of those are just old cases with one more dose. In 6 that grew an oxide or a nitride, it grew no metal, but nothing else either. For 7 precursors, its temperatures of decomposition were a mean 219 K from the published ones (42% of the absolute temperature; +162 K with its sign), or 120 K (23%; +40 K) if their carbon can become graphite, against 85 K for guessing their median. Many of the published ones are only upper bounds, and one is disputed. On the old cases, which are no test of the changes, it grew the metal in 19 of the 24 that did (RPBE in 4, and rev-vdW-DF2 in 2 if every adsorbate crowds every other), and wrongly in 3 of the 11 that didn't. It was off by 78 K (16%; +58 K) in 18 lowest reported temperatures of growth, against 47 K for guessing, and by 267 K (50%; +255 K) in 8 of decomposition, or 126 K (24%; +37 K) with graphite, against 86 K. Temperatures outside 50 to 650 °C count as those ends, and without graphite 9 of the 15 precursors didn't decompose below 650 °C. Most of the processes that grew the metal burn the ligands of Ru, Rh or Ir, and none confirms the model's growth from a chloride, or of a silicide or an aluminide. The model also missed our pass mark on published processes for Co, Cu, Ni, Pt, W and four nitrides, with no silicide or aluminide among them. They were listed beforehand, but the model was then changed after runs on closely related cycles, and a few weren't calculated. In rev-vdW-DF2 it grew the metal in 13 of 15 that did (7 if every adsorbate crowds every other, and 4 in RPBE), though two of those were only a Cu precursor's own decomposition. The count stayed at 13 until more of nitrogen's steps were added, which made it 14, but that came after these results had been seen, so the gain is no test. It grew the metal in just 2 of 12 more that had been set aside as poorer tests. It grew a conducting nitride in 2 of 10 that did, and only from 450 °C. Of 28 that gave an oxide, another nitride or nothing, it wrongly grew the conductor in 11 (4 with that crowding), and nothing in 14. With O₂ or O₃ as the only co-reactant, all 12 processes of Co, Cu, Ni and W really gave oxides, but it gave the metal in 7. It was off by a mean 122 K (23% of the absolute temperature; +89 K with its sign) in 11 lowest reported temperatures of growth, most of all on the nitrides, against 79 K for guessing their median. In 11 temperatures of decomposition, many only bounds and none on Cu or Ni, it was off by 264 K (51%; +264 K), or 135 K (26%; +84 K) with graphite, against 66 K. Those figures count as 650 °C the 2 that didn't grow below that, and the 7 that didn't decompose (1 with graphite)."], "members": [{"member": "η₂-CuAl(001)", "note": "With shared crowding, 823 K. Any metal from the precursor by itself grows at this compound face's rates, though it would soon cover the face, so such growth may be false. As the precursor lands, a ligand already lets go of much of its hold on the metal, so its binding includes that, and its first barriers aren't those of the whole molecule. Whether a search finds such a form is partly chance, and can make similar precursors' binding differ by over 2 eV. The precursor's carbon has no sink in the model's main runs, so any that stays shuts the face, and limits the growth by assumption. A lack of deposition by the precursor alone, or a window's upper end, is therefore no sign that it's stable. In the other limit, if its carbon can also become graphite with no barrier, which may be too easy, the precursor alone first goes on depositing at 525 °C in rev-vdW-DF2. Only bare C atoms and chains become graphite, so any other fragments can jam the face, and delay that by over 100 K. Near or below the simulated amounts of CH3*, DFT's layers rebuild the face or react, so their saturation is unsure, and a real face may go on reacting.", "rev-vdW-DF2": 798.0, "r²SCAN+rVV10": 823.0, "optB88-vdW": 773.0, "RPBE": 723.0}, {"member": "θ-CuAl₂(001)", "note": "No temperature can be given in rev-vdW-DF2, r²SCAN+rVV10, optB88-vdW and RPBE. As the precursor lands, a ligand already lets go of much of its hold on the metal, so its binding includes that, and its first barriers aren't those of the whole molecule. Whether a search finds such a form is partly chance, and can make similar precursors' binding differ by over 2 eV. The precursor's carbon has no sink in the model's main runs, so any that stays shuts the face, and limits the growth by assumption. A lack of deposition by the precursor alone, or a window's upper end, is therefore no sign that it's stable. In the other limit, if its carbon can also become graphite with no barrier, which may be too easy, the precursor alone still stops up to 650 °C in rev-vdW-DF2. Other residues, or fragments that don't reach bare C, can still shut the face, so that is no sign of stability either. Near or below the simulated amounts of N*, DFT's layers rebuild the face or react, so their saturation is unsure, and a real face may go on reacting."}, {"member": "θ-CuAl₂(101)", "note": "With shared crowding, 698 K. Any metal from the precursor by itself grows at this compound face's rates, though it would soon cover the face, so such growth may be false. As the precursor lands, a ligand already lets go of much of its hold on the metal, so its binding includes that, and its first barriers aren't those of the whole molecule. Whether a search finds such a form is partly chance, and can make similar precursors' binding differ by over 2 eV. The precursor's carbon has no sink in the model's main runs, so any that stays shuts the face, and limits the growth by assumption. A lack of deposition by the precursor alone, or a window's upper end, is therefore no sign that it's stable. In the other limit, if its carbon can also become graphite with no barrier, which may be too easy, the precursor alone first goes on depositing at 400 °C in rev-vdW-DF2. Only bare C atoms and chains become graphite, so any other fragments can jam the face, and delay that by over 100 K. Near or below the simulated amounts of Cu*, C* and N*, DFT's layers rebuild the face or react, so their saturation is unsure, and a real face may go on reacting.", "rev-vdW-DF2": 673.0, "r²SCAN+rVV10": 498.0, "optB88-vdW": 723.0, "RPBE": 523.0}], "agreement": {"margin": 25.0, "all methods but RPBE": {"on_each_member's_sign": {"agree": 2, "disagree": 0}, "on_each_pair's_order": {"agree": 1, "disagree": 0}}, "all methods": {"on_each_member's_sign": {"agree": 2, "disagree": 0}, "on_each_pair's_order": {"agree": 1, "disagree": 0}}, "r²SCAN+rVV10 against rev-vdW-DF2": {"on_each_member's_sign": {"agree": 2, "disagree": 0}, "on_each_pair's_order": {"agree": 1, "disagree": 0}, "mean_difference": -75.0, "mean_absolute_difference_as_percent_of_the_mean_size": 13.6, "mean_absolute_difference_in_changes_between_members_as_percent_of_their_mean_size": 160.0}, "optB88-vdW against rev-vdW-DF2": {"on_each_member's_sign": {"agree": 2, "disagree": 0}, "on_each_pair's_order": {"agree": 1, "disagree": 0}, "mean_difference": 12.5, "mean_absolute_difference_as_percent_of_the_mean_size": 5.1, "mean_absolute_difference_in_changes_between_members_as_percent_of_their_mean_size": 60.0}, "RPBE against rev-vdW-DF2": {"on_each_member's_sign": {"agree": 2, "disagree": 0}, "on_each_pair's_order": {"agree": 1, "disagree": 0}, "mean_difference": -112.0, "mean_absolute_difference_as_percent_of_the_mean_size": 15.3, "mean_absolute_difference_in_changes_between_members_as_percent_of_their_mean_size": 60.0}}}, {"quantity": "the width of the film's window of self-limited growth up to 400 °C, in K (25 for each temperature in it)", "methods_and_checks": ["Our own mean-field simulations of thermal ALD on one face of the film, every 25 °C from 50 to 650 °C, with rate constants from plane-wave DFT: rev-vdW-DF2's structures and vibrations, and each functional's single points. Doses are 10 Pa of the precursor for 2 s and 100 Pa of each co-reactant for 10 s. optB88-vdW is close kin to rev-vdW-DF2, and RPBE has no dispersion, which can give a molecule a false barrier to landing. The model has only the film's own surface and buries free carbon only where a quantity says so, so it can miss the decomposition that ends a real window. It assumes that by-products never return, so that an uphill cycle can run, that a dose of Si or B limits itself, and that just one layer of a compound film can react in a cycle, and mixes freely. It also assumes that H and a co-reactant's own species don't crowd the precursor's, though in DFT's layers they do. Many windows rest on that, so a note gives rev-vdW-DF2's value with shared crowding where it differs. Each cycle has its own list of steps, whose choice can change a carbon-bearing precursor's growth hundreds of times, and decide whether there is any. A full layer can jam, since a step's products need their whole size in it, which can give a false lack of growth. Growth can be very sensitive to those sizes: making one residue 7% smaller cut one cycle's a hundredfold, and giving fragments that differ only in H their own sizes, in place of one, moved some onsets by over 200 K, in several functionals alike. Growth counts as the film's where it's near its composition, the precursor doesn't go on depositing with its residues, and no one foreign solid stays favoured, with over one atom a nm² of its foreign elements on the face, through all the doses (in unlimited growth, the precursor's) of the last cycle, or of most of the last ones where they swing. One usually is after some dose, so a real film may be impure. Growth doesn't count as self-limited where a longer dose of the precursor, or of a co-reactant with Al or Zn, was found to raise the deposit steeply, to several layers. All four functionals put every checked deposition from a halide, a carbonyl or RuO4 too far uphill, by about half of its enthalpy's mean size, so a lack of growth, or etching, may be false even where they agree. This model missed our pass mark against published processes (70% of each outcome right, and temperatures within 50 K, better than guessing their median and 75% in order). So did an earlier version, whose cases guided its changes. It ran at its own doses, on flat faces, and is fitted to no case, but wasn't built blind to any. Growth counted, self-limited or not, at any temperature that the paper tried, unless one foreign solid stayed favoured. The figures are rev-vdW-DF2's. Its new cases are too few for a pass. Of 6 processes that grew the metal, it grew it in 3, but all of those are just old cases with one more dose. In 6 that grew an oxide or a nitride, it grew no metal, but nothing else either. For 7 precursors, its temperatures of decomposition were a mean 219 K from the published ones (42% of the absolute temperature; +162 K with its sign), or 120 K (23%; +40 K) if their carbon can become graphite, against 85 K for guessing their median. Many of the published ones are only upper bounds, and one is disputed. On the old cases, which are no test of the changes, it grew the metal in 19 of the 24 that did (RPBE in 4, and rev-vdW-DF2 in 2 if every adsorbate crowds every other), and wrongly in 3 of the 11 that didn't. It was off by 78 K (16%; +58 K) in 18 lowest reported temperatures of growth, against 47 K for guessing, and by 267 K (50%; +255 K) in 8 of decomposition, or 126 K (24%; +37 K) with graphite, against 86 K. Temperatures outside 50 to 650 °C count as those ends, and without graphite 9 of the 15 precursors didn't decompose below 650 °C. Most of the processes that grew the metal burn the ligands of Ru, Rh or Ir, and none confirms the model's growth from a chloride, or of a silicide or an aluminide. The model also missed our pass mark on published processes for Co, Cu, Ni, Pt, W and four nitrides, with no silicide or aluminide among them. They were listed beforehand, but the model was then changed after runs on closely related cycles, and a few weren't calculated. In rev-vdW-DF2 it grew the metal in 13 of 15 that did (7 if every adsorbate crowds every other, and 4 in RPBE), though two of those were only a Cu precursor's own decomposition. The count stayed at 13 until more of nitrogen's steps were added, which made it 14, but that came after these results had been seen, so the gain is no test. It grew the metal in just 2 of 12 more that had been set aside as poorer tests. It grew a conducting nitride in 2 of 10 that did, and only from 450 °C. Of 28 that gave an oxide, another nitride or nothing, it wrongly grew the conductor in 11 (4 with that crowding), and nothing in 14. With O₂ or O₃ as the only co-reactant, all 12 processes of Co, Cu, Ni and W really gave oxides, but it gave the metal in 7. It was off by a mean 122 K (23% of the absolute temperature; +89 K with its sign) in 11 lowest reported temperatures of growth, most of all on the nitrides, against 79 K for guessing their median. In 11 temperatures of decomposition, many only bounds and none on Cu or Ni, it was off by 264 K (51%; +264 K), or 135 K (26%; +84 K) with graphite, against 66 K. Those figures count as 650 °C the 2 that didn't grow below that, and the 7 that didn't decompose (1 with graphite)."], "members": [{"member": "η₂-CuAl(001)", "note": "Any metal from the precursor by itself grows at this compound face's rates, though it would soon cover the face, so such growth may be false. As the precursor lands, a ligand already lets go of much of its hold on the metal, so its binding includes that, and its first barriers aren't those of the whole molecule. Whether a search finds such a form is partly chance, and can make similar precursors' binding differ by over 2 eV. The precursor's carbon has no sink in the model's main runs, so any that stays shuts the face, and limits the growth by assumption. A lack of deposition by the precursor alone, or a window's upper end, is therefore no sign that it's stable. In the other limit, if its carbon can also become graphite with no barrier, which may be too easy, the precursor alone first goes on depositing at 525 °C in rev-vdW-DF2. Only bare C atoms and chains become graphite, so any other fragments can jam the face, and delay that by over 100 K. Growth counts as self-limited at 625 to 650 °C in RPBE, though it's unlimited at a lower temperature. Only thresholds tell the two apart, so it may still rise in step with the dose. At 275 °C in optB88-vdW, where no growth is given, Cu starts to deposit within 200 more cycles, though perhaps not as the pure film. A functional was run so long at one temperature at most, so growth may start late at others too. Near or below the simulated amounts of CH3* and Cl*, DFT's layers rebuild the face or react, so their saturation is unsure, and a real face may go on reacting.", "rev-vdW-DF2": 0.0, "r²SCAN+rVV10": 0.0, "optB88-vdW": 0.0, "RPBE": 0.0}, {"member": "θ-CuAl₂(001)", "note": "As the precursor lands, a ligand already lets go of much of its hold on the metal, so its binding includes that, and its first barriers aren't those of the whole molecule. Whether a search finds such a form is partly chance, and can make similar precursors' binding differ by over 2 eV. The precursor's carbon has no sink in the model's main runs, so any that stays shuts the face, and limits the growth by assumption. A lack of deposition by the precursor alone, or a window's upper end, is therefore no sign that it's stable. In the other limit, if its carbon can also become graphite with no barrier, which may be too easy, the precursor alone still stops up to 650 °C in rev-vdW-DF2. Other residues, or fragments that don't reach bare C, can still shut the face, so that is no sign of stability either. Near or below the simulated amounts of N*, DFT's layers rebuild the face or react, so their saturation is unsure, and a real face may go on reacting.", "rev-vdW-DF2": 0.0, "r²SCAN+rVV10": 0.0, "optB88-vdW": 0.0, "RPBE": 0.0}, {"member": "θ-CuAl₂(101)", "note": "Any metal from the precursor by itself grows at this compound face's rates, though it would soon cover the face, so such growth may be false. As the precursor lands, a ligand already lets go of much of its hold on the metal, so its binding includes that, and its first barriers aren't those of the whole molecule. Whether a search finds such a form is partly chance, and can make similar precursors' binding differ by over 2 eV. The precursor's carbon has no sink in the model's main runs, so any that stays shuts the face, and limits the growth by assumption. A lack of deposition by the precursor alone, or a window's upper end, is therefore no sign that it's stable. In the other limit, if its carbon can also become graphite with no barrier, which may be too easy, the precursor alone first goes on depositing at 400 °C in rev-vdW-DF2. Only bare C atoms and chains become graphite, so any other fragments can jam the face, and delay that by over 100 K. Growth counts as self-limited at 275 to 325 °C in RPBE, though it's unlimited at a lower temperature. Only thresholds tell the two apart, so it may still rise in step with the dose. At 100 and 400 °C in rev-vdW-DF2; 200 °C in r²SCAN+rVV10; 400 °C in optB88-vdW the cycles don't settle, but swing, and their mean is given. Such swings need the model's uniform layer, and may not be real. In rev-vdW-DF2 at 300 and 350 to 400 °C a dose converts or removes nearly all of the main solid in the one layer within reach, so with a deeper reach it might go on. Near or below the simulated amounts of Cu*, C*, Cl* and N*, DFT's layers rebuild the face or react, so their saturation is unsure, and a real face may go on reacting.", "rev-vdW-DF2": 0.0, "r²SCAN+rVV10": 0.0, "optB88-vdW": 0.0, "RPBE": 0.0}], "agreement": {"margin": 25.0, "all methods but RPBE": {"on_each_member's_sign": {"agree": 0, "disagree": 0, "too_close_to_tell": 3}, "on_each_pair's_order": {"agree": 0, "disagree": 0, "too_close_to_tell": 3}}, "all methods": {"on_each_member's_sign": {"agree": 0, "disagree": 0, "too_close_to_tell": 3}, "on_each_pair's_order": {"agree": 0, "disagree": 0, "too_close_to_tell": 3}}, "r²SCAN+rVV10 against rev-vdW-DF2": {"on_each_member's_sign": {"agree": 0, "disagree": 0, "too_close_to_tell": 3}, "on_each_pair's_order": {"agree": 0, "disagree": 0, "too_close_to_tell": 3}, "mean_difference": 0.0, "mean_absolute_difference_as_percent_of_the_mean_size": null, "mean_absolute_difference_in_changes_between_members_as_percent_of_their_mean_size": null}, "optB88-vdW against rev-vdW-DF2": {"on_each_member's_sign": {"agree": 0, "disagree": 0, "too_close_to_tell": 3}, "on_each_pair's_order": {"agree": 0, "disagree": 0, "too_close_to_tell": 3}, "mean_difference": 0.0, "mean_absolute_difference_as_percent_of_the_mean_size": null, "mean_absolute_difference_in_changes_between_members_as_percent_of_their_mean_size": null}, "RPBE against rev-vdW-DF2": {"on_each_member's_sign": {"agree": 0, "disagree": 0, "too_close_to_tell": 3}, "on_each_pair's_order": {"agree": 0, "disagree": 0, "too_close_to_tell": 3}, "mean_difference": 0.0, "mean_absolute_difference_as_percent_of_the_mean_size": null, "mean_absolute_difference_in_changes_between_members_as_percent_of_their_mean_size": null}}}]}